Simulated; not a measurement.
{"subject": "Segregation of P to the Σ13 (320)[001] symmetric tilt boundary of Cu (fcc)", "series": ["Guests at the Σ13 (320)[001] symmetric tilt boundary of Cu (fcc), in which the guest changes", "P at the grain boundaries of Cu (fcc), in which the boundary changes", "P at the Σ13 (320)[001] symmetric tilt boundary of fcc metals, in which the host changes"], "method": "Plane-wave PAW r²SCAN, at a cutoff of 450 eV, with no spin–orbit coupling, zero-point energy or entropy. The periodic cell has 150 sites and one guest for every 0.69 nm² of the boundary, 8.4 Å from its images. Its size is fixed, and its second boundary, whose atoms are held, is 12.6 Å away. The learned potential PET-MAD proposed forms at the boundary from 58 starts. r²SCAN relaxed 7 of those forms, mostly the likeliest to be lowest. The perfect crystal, in a cell of 108 sites, was searched likewise. The starts had the guest both on sites and in holes, and an atom that it replaces goes to the perfect crystal. A guest beside a vacancy wasn't tried, and a large one may lie lower there. Relaxations ran to 0.015 eV/Å, looser than the program's default, on 6 k-points with a Gaussian smearing of 0.25 eV. Each energy is a single point on 35 k-points, at a smearing of 0.15 eV, with a search for lower electronic states, extrapolated to no smearing. In those the program solves a few k-points and interpolates to the rest, which isn't its default, and the search's trials take a coarser mesh. The other cells' meshes are about as dense. The other methods are such single points on r²SCAN's lowest structures, scaled to their own volume of Cu: PBEsol (360 eV, lengths × 0.9964) and RPBE (360 eV, lengths × 1.0269). Neighbours are an element's atoms up to 1.25 times as far as its nearest. A segregation energy is a form's energy less that of the guest's lowest form in the perfect crystal, so a negative one means that the boundary binds it. Whether the guest would dissolve or precipitate isn't tested.", "known_errors": "In our tests on 14 cases in metals, twice the area moved the lowest segregation energy by 0.04 eV on average (6% of the mean size, and at most 0.20 eV), and the change in the work of separation by 0.05 eV on average (5% of the mean size, and at most 0.39 eV). Harder searches on other potentials found a form over 0.05 eV lower, in the bulk or at the boundary, in none of 40 random cases, and on the faces in 1 of 40.", "lab_check": "This sort missed its lab check, of segregation energies in metals. Differences between guests' enthalpies in one metal were off by 0.43 eV, or 139% of their measured size. The median of three of our higher-energy boundaries stood for a polycrystal. Ours is the lowest site's energy at 0 K, while a measurement is made hot, and averages over many sites.", "clean_boundary": {"method": "r²SCAN", "crystal": "fcc", "sigma": 13, "disorientation_deg": 22.62, "energy_J_m2": 0.842, "excess_volume_A": 0.23, "work_of_separation_J_m2": 3.01, "roomiest_hole_radius_A": 1.97, "roomiest_hole_radius_in_the_bulk_A": 1.79, "repeat_in_coincidence_cells": 1, "found_by": "A search of 3,648 trials on interatomic potentials, ranked by the learned PET-MAD, varied the grains' slide, the boundary's number of atoms and its repeat, at the crystal's composition. r²SCAN relaxed the lowest candidates, and this is the lowest of those that ended soundly, or the simplest that ties with it. Another form lies within 3% of its energy."}, "in_the_perfect_crystal": [{"form": "in place of Cu", "r²SCAN": {"site_without_the_guest": {"neighbours": "12 Cu at a mean 2.53 Å", "Voronoi_volume_A3": 11.4}, "guest_to_neighbours_A": {"Cu": [2.53, 2.53, 2.53, 2.53, 2.53, 2.53, 2.53, 2.53, 2.53, 2.53, 2.53, 2.53]}, "guest_Voronoi_volume_A3": 11.4, "largest_move_of_the_host_A": 0.03, "guest_Bader_charge_e": -0.57}}], "at_the_boundary": [{"form": "in place of Cu, 1.1 Å from the plane (the tightest site)", "such_places_per_nm2": 8.68, "r²SCAN": {"site_without_the_guest": {"neighbours": "10 Cu at a mean 2.46 Å", "Voronoi_volume_A3": 11.3}, "guest_to_neighbours_A": {"Cu": [2.23, 2.3, 2.34, 2.34, 2.36, 2.38, 2.39, 2.41, 2.41]}, "guest_Voronoi_volume_A3": 10.4, "largest_move_of_the_host_A": 0.23, "guest_Bader_charge_e": -0.58, "segregation_energy_eV": -0.8}}, {"form": "interstitial, on the plane", "such_places_per_nm2": 4.34, "r²SCAN": {"nearest_site_of_the_clean_cell_A": 1.87, "guest_to_neighbours_A": {"Cu": [2.19, 2.19, 2.32, 2.32, 2.32, 2.32, 2.36, 2.42, 2.42]}, "guest_Voronoi_volume_A3": 9.9, "largest_move_of_the_host_A": 0.34, "guest_Bader_charge_e": -0.56, "segregation_energy_eV": -0.55}}, {"form": "in place of Cu, 3.4 Å from the plane", "such_places_per_nm2": 8.68, "r²SCAN": {"site_without_the_guest": {"neighbours": "12 Cu at a mean 2.52 Å", "Voronoi_volume_A3": 11.3}, "guest_off_that_site_A": 0.47, "guest_to_neighbours_A": {"Cu": [2.21, 2.33, 2.36, 2.36, 2.39, 2.39, 2.45, 2.53, 2.53, 2.76]}, "guest_Voronoi_volume_A3": 10.9, "largest_move_of_the_host_A": 0.97, "guest_Bader_charge_e": -0.56, "segregation_energy_eV": -0.44}}, {"form": "in place of Cu, 1.7 Å from the plane", "such_places_per_nm2": 8.68, "r²SCAN": {"site_without_the_guest": {"neighbours": "11 Cu at a mean 2.56 Å", "Voronoi_volume_A3": 12.5}, "guest_to_neighbours_A": {"Cu": [2.34, 2.34, 2.38, 2.39, 2.39, 2.44, 2.66, 2.66, 2.75, 2.79, 2.79]}, "guest_Voronoi_volume_A3": 12.0, "largest_move_of_the_host_A": 0.17, "guest_Bader_charge_e": -0.53, "segregation_energy_eV": -0.29}}, {"form": "near a site of Cu, whose atom it has pushed into a hole, 2.3 Å from the plane", "such_places_per_nm2": 8.68, "r²SCAN": {"site_without_the_guest": {"neighbours": "11 Cu at a mean 2.56 Å", "Voronoi_volume_A3": 12.5}, "guest_off_that_site_A": 0.61, "guest_to_neighbours_A": {"Cu": [2.18, 2.23, 2.38, 2.39, 2.4, 2.4, 2.42, 2.5, 2.5, 2.63]}, "guest_Voronoi_volume_A3": 10.5, "largest_move_of_the_host_but_for_the_pushed_atom_A": 0.4, "guest_Bader_charge_e": -0.54, "segregation_energy_eV": -0.29}}, {"form": "in place of Cu, on the plane", "such_places_per_nm2": 4.34, "r²SCAN": {"site_without_the_guest": {"neighbours": "11 Cu at a mean 2.51 Å", "Voronoi_volume_A3": 11.8}, "guest_to_neighbours_A": {"Cu": [2.45, 2.45, 2.45, 2.46, 2.49, 2.49, 2.5, 2.5, 2.5, 2.5, 2.66]}, "guest_Voronoi_volume_A3": 11.6, "largest_move_of_the_host_A": 0.06, "guest_Bader_charge_e": -0.56, "segregation_energy_eV": -0.19}}, {"form": "in place of Cu, on the plane (the roomiest site)", "such_places_per_nm2": 4.34, "r²SCAN": {"site_without_the_guest": {"neighbours": "13 Cu at a mean 2.68 Å", "Voronoi_volume_A3": 13.4}, "guest_to_neighbours_A": {"Cu": [2.53, 2.53, 2.59, 2.59, 2.65, 2.65, 2.68, 2.69, 2.71, 2.76, 2.77, 2.88, 2.97]}, "guest_Voronoi_volume_A3": 13.5, "largest_move_of_the_host_A": 0.08, "guest_Bader_charge_e": -0.54, "segregation_energy_eV": 0.09}}], "lowest_form": {"segregation_energy_eV": {"r²SCAN": -0.8, "PBEsol": -0.77, "RPBE": -0.73}, "agreement": "The methods agree on the sign. In r²SCAN, PBEsol and RPBE the boundary binds the guest. They span 0.07 eV, or 9% of the largest."}, "cohesion": {"method": "The cell is parted at the weakest cut that was found for the clean boundary (others may be as weak) by 13 Å of vacuum, with a dipole correction, and relaxed. The change in the work of separation is the guest's energy on the faces less that in its lowest form at the boundary (Rice and Wang's measure), so a positive one strengthens it and a negative one embrittles it. This is ideal brittle parting, with no plasticity, and it matters only as far as the guest gathers there. r²SCAN relaxed 4 of the potential's forms on the faces.", "lab_check": "This sort passed its lab check, of the sign of a guest's effect on cohesion in metals. Most of those measurements are loose, and the size of the change is unchecked.", "with_the_guest_in_its_lowest_form_on_or_just_under_either_face": {"form": "added, 0.3 Å beyond the outermost plane of a face", "r²SCAN": {"guest_to_neighbours_A": {"Cu": [2.34, 2.34, 2.35, 2.35, 2.4, 2.4]}, "largest_move_of_the_host_A": 0.15, "guest_Bader_charge_e": -0.56, "change_in_work_function_eV": 0.2, "segregation_energy_eV": -1.58}, "change_in_work_of_separation_eV_per_guest": {"r²SCAN": -0.79, "PBEsol": -0.64, "RPBE": -0.59}, "at_this_coverage": {"r²SCAN": {"J_m2": -0.18, "percent_of_the_clean_work": -6.1}}, "agreement": "The methods agree on the sign. In r²SCAN, PBEsol and RPBE it lowers the work of separation of the boundary. They span 0.20 eV, or 25% of the largest."}, "with_the_guest_left_where_that_cut_finds_it": {"form": "in place of Cu, in the outermost plane of a face", "r²SCAN": {"site_without_the_guest": {"neighbours": "6 Cu at a mean 2.46 Å"}, "guest_to_neighbours_A": {"Cu": [2.35, 2.36, 2.36, 2.36, 2.39, 2.39]}, "largest_move_of_the_host_A": 0.11, "guest_Bader_charge_e": -0.53, "change_in_work_function_eV": 0.09, "segregation_energy_eV": -1.36}, "change_in_work_of_separation_eV_per_guest": {"r²SCAN": -0.57, "PBEsol": -0.45, "RPBE": -0.4}, "at_this_coverage": {"r²SCAN": {"J_m2": -0.13, "percent_of_the_clean_work": -4.4}}, "agreement": "The methods agree on the sign. In r²SCAN, PBEsol and RPBE it lowers the work of this parting, which isn't the easiest. They span 0.17 eV, or 30% of the largest."}}, "structure": {"about": "The lowest form at the boundary, relaxed in r²SCAN, in Å, from the guest outwards. The boundary is normal to z.", "cell": [[5.363, 6.446, 0.0], [-5.363, 6.446, 0.0], [0.0, 0.0, 25.242]], "atoms": "P 0.00 0.00 0.00; Cu 0.00 0.41 2.19; Cu 0.00 0.72 -2.18; Cu -1.79 -0.83 -1.25; Cu 1.80 -0.83 -1.25; Cu 0.00 -2.36 -0.05; Cu -1.64 1.69 -0.36; Cu 1.64 1.69 -0.36; Cu -1.79 -1.08 1.21; Cu 1.79 -1.08 1.21; Cu 0.00 2.86 1.33; Cu 0.00 -1.86 -2.61; Cu 0.00 -2.22 2.51; Cu 0.00 3.20 -1.52; Cu -3.57 0.27 0.07; Cu 3.57 0.27 0.07; Cu -1.79 1.83 2.97; Cu 1.79 1.83 2.98; Cu -1.77 -0.30 -3.67; Cu 1.78 -0.30 -3.67; Cu -1.86 -3.36 -1.45; Cu 1.86 -3.36 -1.45; Cu -1.75 -0.70 3.65; Cu 1.75 -0.69 3.65; Cu -1.77 2.18 -3.04; Cu 1.77 2.18 -3.04; Cu -3.56 0.71 -2.24; Cu 3.56 0.71 -2.24; Cu -3.55 0.32 2.34; Cu 3.56 0.32 2.35; Cu -1.81 -3.75 1.23; Cu 1.81 -3.75 1.22; Cu -1.76 4.18 -0.04; Cu 1.76 4.18 -0.04; Cu 0.00 0.82 4.58; Cu 0.00 -4.72 -0.52; Cu -3.57 -1.80 -2.60; Cu 0.00 1.20 -4.62; Cu 3.58 -1.80 -2.60; Cu 0.00 3.27 3.94; Cu -1.80 -2.80 -4.02; Cu 1.80 -2.80 -4.02; Cu 0.00 -4.27 -3.04; Cu 0.00 -1.29 -5.09; Cu -1.81 4.26 2.51; Cu 1.81 4.26 2.51; Cu 0.00 -1.71 5.05; Cu 1.78 -3.20 3.95; Cu -1.78 -3.20 3.95; Cu 0.00 3.66 -4.04; Cu 0.00 -4.65 2.95; Cu 0.00 5.44 1.23; Cu 0.00 5.68 -1.24; Cu -3.57 0.82 4.65; Cu 3.57 0.82 4.66; Cu -3.57 1.21 -4.64; Cu 3.57 1.21 -4.64; Cu -1.78 2.28 5.50; Cu 1.78 2.28 5.50; Cu -1.78 -0.20 6.09; Cu 1.78 -0.20 6.09; Cu -3.57 -1.28 -5.09; Cu 3.58 -1.28 -5.09; Cu -3.56 -1.70 5.03; Cu -1.78 0.23 -6.14; Cu 3.57 -1.70 5.03; Cu 1.79 0.23 -6.14; Cu -1.78 2.68 -5.54; Cu 1.79 2.68 -5.54; Cu 0.00 -3.77 -5.53; Cu 0.00 5.75 3.67; Cu 0.00 -4.17 5.50; Cu -1.79 -2.27 -6.51; Cu 1.79 -2.27 -6.51; Cu 0.00 1.28 7.05; Cu 0.00 6.16 -3.67; Cu -1.79 -2.71 6.48; Cu 1.79 -2.70 6.48; Cu 0.00 1.70 -7.10; Cu 0.00 3.75 6.48; Cu 0.00 -0.75 -7.58; Cu 0.00 -1.21 7.53; Cu 0.00 4.18 -6.52; Cu -3.57 1.28 7.08; Cu 3.57 1.28 7.08; Cu -3.57 1.70 -7.11; Cu 3.58 1.70 -7.11; Cu -3.57 -0.74 -7.58; Cu 3.58 -0.75 -7.58; Cu -3.57 -1.21 7.53; Cu 3.57 -1.21 7.53; Cu 0.00 -3.27 -7.95; Cu -1.78 2.75 7.98; Cu 1.79 2.74 7.98; Cu 0.00 6.24 6.10; Cu 0.00 -6.22 -6.14; Cu -1.78 3.17 -7.96; Cu 1.79 3.17 -7.96; Cu -1.78 0.28 8.58; Cu 1.79 0.28 8.58; Cu 0.00 -3.70 7.98; Cu -1.78 0.76 -8.68; Cu 1.79 0.76 -8.68; Cu -1.79 -1.74 -8.94; Cu 1.79 -1.74 -8.94; Cu -1.79 -2.22 8.96; Cu 1.79 -2.22 8.96; Cu 0.00 1.74 9.55; Cu 0.00 4.23 8.96; Cu 0.00 2.19 -9.66; Cu 0.00 -0.71 10.03; Cu 0.00 4.71 -8.95; Cu 0.00 -0.23 -10.13; Cu -3.57 1.74 9.56; Cu 3.58 1.74 9.56; Cu 0.00 -5.69 -8.68; Cu 0.00 -6.16 8.58; Cu 0.00 -2.76 -10.26; Cu -3.57 -0.71 10.03; Cu 3.58 -0.71 10.03; Cu -1.79 -4.26 -9.66; Cu 1.79 -4.26 -9.66; Cu -3.57 -0.23 -10.13; Cu 3.58 -0.23 -10.13; Cu 0.00 -3.24 10.40; Cu -1.78 3.20 10.40; Cu 1.79 3.20 10.40; Cu -1.79 3.69 -10.26; Cu 1.79 3.69 -10.26; Cu 1.79 0.77 11.12; Cu -1.78 0.77 11.12; Cu -1.79 1.26 -11.40; Cu 1.79 1.26 -11.40; Cu -1.79 -1.42 -11.40; Cu 1.79 -1.42 -11.40; Cu -1.79 -1.73 11.39; Cu 1.79 -1.73 11.39; Cu 0.00 2.19 12.11; Cu 0.00 4.72 11.39; Cu 0.00 5.03 -11.40; Cu 0.00 -5.67 11.13; Cu 0.00 -5.19 -11.40; Cu 0.00 -0.23 12.57; Cu 0.00 -2.76 -12.53; Cu -1.79 -4.26 12.11; Cu 1.79 -4.26 12.11; Cu -3.57 -0.23 12.57; Cu 3.58 -0.23 12.57; Cu -1.79 3.69 -12.53; Cu 1.79 3.69 -12.53"}, "run_times": ["relaxations with the learned potential PET-MAD, which propose the guest's sites, 3 runs (108 to 150 atoms): 177 to 571 s each on 16 vCPUs (AMD EPYC).", "r²SCAN relaxation, 4 runs (108 to 109 atoms): 95 to 243 s each on 8 vCPUs (AMD EPYC).", "r²SCAN single point, with a search for lower electronic states, in the DFT code, 7 runs (108 to 151 atoms): 354 to 3,367 s each on 16 vCPUs (AMD EPYC, Intel Xeon).", "r²SCAN single point, with a search for lower electronic states, in the DFT code (108 atoms): 32 s on one H200.", "PBEsol stresses of the perfect crystal, for its lattice, in the DFT code (1 atoms): 4 s on 16 vCPUs (AMD EPYC).", "PBEsol single point, with a search for lower electronic states, in the DFT code, 2 runs (108 atoms): 319 to 472 s each on 8 vCPUs (AMD EPYC).", "RPBE stresses of the perfect crystal, for its lattice, in the DFT code (1 atoms): 5 s on 16 vCPUs (AMD EPYC).", "RPBE single point, with a search for lower electronic states, in the DFT code, 2 runs (108 atoms): 466 to 474 s each on 8 vCPUs (AMD EPYC).", "r²SCAN relaxation, 10 runs (150 to 151 atoms): 159 to 670 s each on 16 vCPUs (AMD EPYC, AMD EPYC 9755, Intel Xeon).", "r²SCAN single point, with a search for lower electronic states, in the DFT code, 5 runs (150 to 151 atoms): 46 to 60 s each on one H100.", "PBEsol single point, with a search for lower electronic states, in the DFT code, 3 runs (150 to 151 atoms): 23 to 29 s each on one H100.", "PBEsol single point, with a search for lower electronic states, in the DFT code, 2 runs (150 atoms): 21 to 34 s each on one H200.", "RPBE single point, with a search for lower electronic states, in the DFT code, 3 runs (150 to 151 atoms): 24 to 31 s each on one H100.", "RPBE single point, with a search for lower electronic states, in the DFT code, 2 runs (150 atoms): 21 to 28 s each on one H200.", "r²SCAN relaxation (150 atoms): 16 s on one H200.", "r²SCAN relaxation, 5 runs (150 to 151 atoms): 13 to 17 s each on one H100."]}